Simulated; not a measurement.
{"series": "Wet etching by F⁻, with 3 further water molecules: Si–OSiH₃, with OSiH₃ or CH₃ on the centre", "what_changes": "the number of CH₃ groups on the centre", "about": "These values are gathered from the members' own records, and the series may have further members that aren't given here. A pair of members is compared in the methods that have both. The methods disagree on it if two put it in opposite orders, each by more than any stated margin, and it's otherwise too close to tell if one is within that margin. Signs are counted likewise. A percentage is null where the mean size is within the margin. Agreement between methods doesn't show that they're right.", "quantities": [{"quantity": "the free-energy barrier at 25 °C, in kJ/mol, as the largest rise from the separate reactants, their complex or an intermediate", "methods_and_checks": ["Each cluster is a free molecule, whose name gives the bond that breaks after a dash, or as atoms 1 and 2 of its SMILES, and one step's rate isn't a film's etch rate. The functionals' values are def2-TZVPD single points by PySCF 2.15.1, in SMD water unless another continuum is named, on B3LYP-D4's structures, which a learned potential proposed, and with B3LYP-D4's vibrations. Any CCSD(T) is Psi4 1.11's DLPNO, with MP2's correction to the basis limit and ωB97M-V's solvation. The separate reactants are the cluster alone, and the etchant with its waters, each at 1 mol/L but for water, which is pure. Every method's barrier is along the path whose top is the lowest found by ωB97M-V, though it may start from a minimum beside that path, and every method's highest free energy is on that same path, which needn't be the lowest by the other methods. These calculations missed their check against measurements. ωB97M-V's barriers are 13 kJ/mol (17%) off on average for molecules in water, and order 49 of 53 clearly different pairs rightly, but its differences are about as far off as the measured ones are large. Against films' etch rates it's 27 kJ/mol (30%) off for Si, Ge and their compounds, and 44 (54%) too low for metals' oxides. It orders only 24 of 35 clear pairs of films rightly, and wrongly makes nitride faster than silica in dilute HF, and Ge slower than Si in H₂O₂."], "members": [{"member": "Si(OSiH₃)₃–OSiH₃", "note": "Associative.", "ωB97M-V": 79.2, "PBE0-D3(BJ)": 85.6, "r²SCAN-D4": 74.1, "LC-ωPBE-D3(BJ)": 89.7, "ωB97M-V in C-PCM": 79.2}, {"member": "Si(OSiH₃)₂(CH₃)–OSiH₃", "note": "Associative.", "ωB97M-V": 79.4, "PBE0-D3(BJ)": 86.2, "r²SCAN-D4": 74.7, "LC-ωPBE-D3(BJ)": 90.9, "CCSD(T)": 87.4, "ωB97M-V in C-PCM": 79.6}, {"member": "Si(OSiH₃)(CH₃)₂–OSiH₃", "note": "Associative.", "ωB97M-V": 82.4, "PBE0-D3(BJ)": 88.5, "r²SCAN-D4": 78.7, "LC-ωPBE-D3(BJ)": 93.9, "ωB97M-V in C-PCM": 81.2}, {"member": "Si(CH₃)₃–OSiH₃", "note": "Associative.", "ωB97M-V": 85.9, "PBE0-D3(BJ)": 95.9, "r²SCAN-D4": 87.7, "LC-ωPBE-D3(BJ)": 97.0, "CCSD(T)": 93.5, "ωB97M-V in C-PCM": 83.8}], "agreement": {"margin": 4.0, "all methods": {"on_each_member's_sign": {"agree": 4, "disagree": 0}, "on_each_pair's_order": {"agree": 2, "disagree": 0, "too_close_to_tell": 4}}, "PBE0-D3(BJ) against ωB97M-V": {"on_each_member's_sign": {"agree": 4, "disagree": 0}, "on_each_pair's_order": {"agree": 2, "disagree": 0, "too_close_to_tell": 4}, "mean_difference": 7.32, "mean_absolute_difference_as_percent_of_the_mean_size": 9.0, "mean_absolute_difference_in_changes_between_members_as_percent_of_their_mean_size": null}, "r²SCAN-D4 against ωB97M-V": {"on_each_member's_sign": {"agree": 4, "disagree": 0}, "on_each_pair's_order": {"agree": 2, "disagree": 0, "too_close_to_tell": 4}, "mean_difference": -2.93, "mean_absolute_difference_as_percent_of_the_mean_size": 4.7, "mean_absolute_difference_in_changes_between_members_as_percent_of_their_mean_size": null}, "LC-ωPBE-D3(BJ) against ωB97M-V": {"on_each_member's_sign": {"agree": 4, "disagree": 0}, "on_each_pair's_order": {"agree": 2, "disagree": 0, "too_close_to_tell": 4}, "mean_difference": 11.1, "mean_absolute_difference_as_percent_of_the_mean_size": 13.6, "mean_absolute_difference_in_changes_between_members_as_percent_of_their_mean_size": null}, "ωB97M-V in C-PCM against ωB97M-V": {"on_each_member's_sign": {"agree": 4, "disagree": 0}, "on_each_pair's_order": {"agree": 2, "disagree": 0, "too_close_to_tell": 4}, "mean_difference": -0.775, "mean_absolute_difference_as_percent_of_the_mean_size": 1.1, "mean_absolute_difference_in_changes_between_members_as_percent_of_their_mean_size": null}, "CCSD(T) against ωB97M-V": {"on_each_member's_sign": {"agree": 2, "disagree": 0}, "on_each_pair's_order": {"agree": 1, "disagree": 0}, "mean_difference": 7.8, "mean_absolute_difference_as_percent_of_the_mean_size": 9.4, "mean_absolute_difference_in_changes_between_members_as_percent_of_their_mean_size": 6.2}}}, {"quantity": "the path's highest free energy above the separate reactants at 25 °C, in kJ/mol", "methods_and_checks": ["Each cluster is a free molecule, whose name gives the bond that breaks after a dash, or as atoms 1 and 2 of its SMILES, and one step's rate isn't a film's etch rate. The functionals' values are def2-TZVPD single points by PySCF 2.15.1, in SMD water unless another continuum is named, on B3LYP-D4's structures, which a learned potential proposed, and with B3LYP-D4's vibrations. Any CCSD(T) is Psi4 1.11's DLPNO, with MP2's correction to the basis limit and ωB97M-V's solvation. The separate reactants are the cluster alone, and the etchant with its waters, each at 1 mol/L but for water, which is pure. Every method's barrier is along the path whose top is the lowest found by ωB97M-V, though it may start from a minimum beside that path, and every method's highest free energy is on that same path, which needn't be the lowest by the other methods. These calculations missed their check against measurements. ωB97M-V's barriers are 13 kJ/mol (17%) off on average for molecules in water, and order 49 of 53 clearly different pairs rightly, but its differences are about as far off as the measured ones are large. Against films' etch rates it's 27 kJ/mol (30%) off for Si, Ge and their compounds, and 44 (54%) too low for metals' oxides. It orders only 24 of 35 clear pairs of films rightly, and wrongly makes nitride faster than silica in dilute HF, and Ge slower than Si in H₂O₂."], "members": [{"member": "Si(OSiH₃)₃–OSiH₃", "ωB97M-V": 79.2, "PBE0-D3(BJ)": 85.6, "r²SCAN-D4": 74.1, "LC-ωPBE-D3(BJ)": 89.7, "ωB97M-V in C-PCM": 79.2}, {"member": "Si(OSiH₃)₂(CH₃)–OSiH₃", "ωB97M-V": 79.4, "PBE0-D3(BJ)": 86.2, "r²SCAN-D4": 74.7, "LC-ωPBE-D3(BJ)": 90.9, "CCSD(T)": 87.4, "ωB97M-V in C-PCM": 79.6}, {"member": "Si(OSiH₃)(CH₃)₂–OSiH₃", "ωB97M-V": 82.4, "PBE0-D3(BJ)": 88.5, "r²SCAN-D4": 78.7, "LC-ωPBE-D3(BJ)": 93.9, "ωB97M-V in C-PCM": 81.2}, {"member": "Si(CH₃)₃–OSiH₃", "ωB97M-V": 85.9, "PBE0-D3(BJ)": 95.9, "r²SCAN-D4": 87.7, "LC-ωPBE-D3(BJ)": 97.0, "CCSD(T)": 93.5, "ωB97M-V in C-PCM": 83.8}], "agreement": {"margin": 4.0, "all methods": {"on_each_member's_sign": {"agree": 4, "disagree": 0}, "on_each_pair's_order": {"agree": 2, "disagree": 0, "too_close_to_tell": 4}}, "PBE0-D3(BJ) against ωB97M-V": {"on_each_member's_sign": {"agree": 4, "disagree": 0}, "on_each_pair's_order": {"agree": 2, "disagree": 0, "too_close_to_tell": 4}, "mean_difference": 7.32, "mean_absolute_difference_as_percent_of_the_mean_size": 9.0, "mean_absolute_difference_in_changes_between_members_as_percent_of_their_mean_size": null}, "r²SCAN-D4 against ωB97M-V": {"on_each_member's_sign": {"agree": 4, "disagree": 0}, "on_each_pair's_order": {"agree": 2, "disagree": 0, "too_close_to_tell": 4}, "mean_difference": -2.93, "mean_absolute_difference_as_percent_of_the_mean_size": 4.7, "mean_absolute_difference_in_changes_between_members_as_percent_of_their_mean_size": null}, "LC-ωPBE-D3(BJ) against ωB97M-V": {"on_each_member's_sign": {"agree": 4, "disagree": 0}, "on_each_pair's_order": {"agree": 2, "disagree": 0, "too_close_to_tell": 4}, "mean_difference": 11.1, "mean_absolute_difference_as_percent_of_the_mean_size": 13.6, "mean_absolute_difference_in_changes_between_members_as_percent_of_their_mean_size": null}, "ωB97M-V in C-PCM against ωB97M-V": {"on_each_member's_sign": {"agree": 4, "disagree": 0}, "on_each_pair's_order": {"agree": 2, "disagree": 0, "too_close_to_tell": 4}, "mean_difference": -0.775, "mean_absolute_difference_as_percent_of_the_mean_size": 1.1, "mean_absolute_difference_in_changes_between_members_as_percent_of_their_mean_size": null}, "CCSD(T) against ωB97M-V": {"on_each_member's_sign": {"agree": 2, "disagree": 0}, "on_each_pair's_order": {"agree": 1, "disagree": 0}, "mean_difference": 7.8, "mean_absolute_difference_as_percent_of_the_mean_size": 9.4, "mean_absolute_difference_in_changes_between_members_as_percent_of_their_mean_size": 6.2}}}]}